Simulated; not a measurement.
{"formula": "SrSnF6", "space_group": "R-3", "property": "effective masses", "method": {"name": "r²SCAN without spin–orbit coupling or phonons, as the bare bands' conductivity masses, averaged over each edge's carriers at 300 K", "program": "The DFT code and BoltzTraP2 26.3.1", "known_error": "We have no test on bands as narrow as its holes', whose masses depend strongly on the functional, and whose real carriers often hop as small polarons, while in our tests the electrons' masses of 12 semiconductors were 8% off HSE06's."}, "notes": ["A carrier's mass is the harmonic mean over directions.", "The distance to the next band is the least at one k-point, among the states within 0.1 eV of the edge.", "The remaining notes are on the crystal's structure and ground state.", "The gap of a halide in r²SCAN is typically 25 to 35% too narrow, by our tests."], "caution": "The crystal's structure or ground state is in some doubt; see the notes after the results.", "structure": {"cell": {"a": 6.03, "c": 15.206}, "sites": [["Sr", "3a", 0, 0, 0], ["Sn", "3b", 0, 0, 0.5], ["F", "18f", 0.0353, 0.4504, 0.2416]], "relaxed_in": "r²SCAN", "starting_structure": "a guess, made by putting other elements into another crystal's structure, and relaxing or resizing it with learned potentials"}, "values": {"electron_mass_mₑ": 0.74, "electron_masses_by_direction_mₑ": {"in the ab plane": 0.74, "along c": 0.73}, "electron_density_of_states_mass_mₑ": 0.72, "effective_density_of_conduction_states_at_300_K_per_cm3": 1.5e+19, "conduction_bottom_at": "Γ", "distance_to_the_next_conduction_band_eV": 3.7, "hole_mass_mₑ": 17, "hole_masses_by_direction_mₑ": {"in the ab plane": 17, "along c": 17}, "hole_density_of_states_mass_mₑ": 30, "effective_density_of_valence_states_at_300_K_per_cm3": 4.1e+21, "valence_top_at": "Γ", "distance_to_the_next_valence_band_eV": 0.0}, "ground_state": {"method": "r²SCAN", "program": "dft", "energy_above_hull_meV_per_atom": 16, "magnetic_order": "none"}, "notes_on_the_results": {"notes": ["Two bands meet at the valence top, to within 5 meV.", "The remaining notes are on the crystal's structure and ground state.", "The crystal lies 16 meV per atom above another structure of this formula, one from our own calculations in space group P4_2/m."]}, "run_times": {"this_property": ["r²SCAN single point with band energies (8 atoms, 4×4×4 k-mesh, bands at 60 k-points): 12 s on 4 vCPUs (Intel Xeon).", "r²SCAN single point with band energies, 4 runs (8 atoms, 4×4×4 k-mesh): from 6 s (bands at 286 k-points) to 15 s (bands at 320 k-points) on 16 vCPUs, summing to 34 s.", "BoltzTraP2, band interpolation and Boltzmann transport (8 atoms, 7 bands, 594 irreducible k-points): 9 s on 4 vCPUs (AMD EPYC).", "Together these used 10 vCPU-minutes."]}}